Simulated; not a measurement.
{"formula": "Ba3(VO)2(PO4)4", "space_group": "P-1", "property": "effective masses", "method": {"name": "r²SCAN without spin–orbit coupling or phonons, as the bare bands' conductivity masses, averaged over each edge's carriers at 300 K", "program": "The DFT code and BoltzTraP2 26.3.1"}, "notes": ["A carrier's mass is the harmonic mean over directions.", "The distance to the next band is the least at one k-point, among the states within 0.1 eV of the edge.", "A density-of-states mass gives the effective density of states at 300 K, and can lie under the conductivity mass where a band isn't parabolic.", "Values are capped at 50 mₑ. A heavier mass is only rough, and the interpolation's noise can make it far too light.", "Coordinates of k are in the reciprocal axes of the conventional cell.", "The remaining notes are on the crystal's structure and ground state.", "The gap in r²SCAN is typically 20 to 30% too narrow, by our tests."], "caution": "Some of these results are doubtful; see the notes after them.", "values": {"electron_mass_mₑ": 6.8, "electron_masses_by_direction_mₑ": {"along a": 2.3, "at 18° from the normal to the ac plane": "over 50", "at 17° from the normal to the ab plane": "over 50"}, "electron_density_of_states_mass_mₑ": 9.6, "effective_density_of_conduction_states_at_300_K_per_cm3": 7.5e+20, "conduction_bottom_at": "zone-boundary point k = (0, 0, 0.5)", "distance_to_the_next_conduction_band_eV": 0.01, "hole_mass_mₑ": 5.5, "hole_masses_by_direction_mₑ": {"at 28° from the normal to the bc plane": 3.5, "at 8° from [11−1]": 5.1, "at 4° from [011]": 18}, "hole_density_of_states_mass_mₑ": 4.8, "effective_density_of_valence_states_at_300_K_per_cm3": 2.6e+20, "valence_top_at": "zone-boundary point k = (0, 0.5, 0)", "distance_to_the_next_valence_band_eV": 0.13}, "structure": {"cell": {"a": 4.747, "b": 8.826, "c": 9.494, "alpha": 89.07, "beta": 77.82, "gamma": 79.05}, "sites": [["Ba", "1a", 0, 0, 0], ["Ba", "2i", 0.421, 0.7863, 0.412], ["V", "2i", 0.2522, 0.5998, 0.7682], ["P", "2i", 0.1906, 0.6288, 0.1348], ["P", "2i", 0.2879, 0.1492, 0.2873], ["O", "2i", -0.0031, 0.7548, 0.2378], ["O", "2i", 0.0055, 0.2041, 0.2263], ["O", "2i", 0.0543, 0.4826, 0.1317], ["O", "2i", 0.2042, 0.1006, 0.4431], ["O", "2i", 0.2399, 0.5433, 0.6098], ["O", "2i", 0.2689, 0.6865, 0.9831], ["O", "2i", 0.4417, 0.2886, 0.2932], ["O", "2i", 0.4748, 0.575, 0.1959], ["O", "2i", 0.4717, 0.0162, 0.1895]], "relaxed_in": "r²SCAN", "starting_structure": "a guess, made by putting other elements into another crystal's structure, and relaxing or resizing it with learned potentials"}, "ground_state": {"method": "r²SCAN", "program": "dft", "energy_above_hull_meV_per_atom": 0, "magnetic_order": "none"}, "notes_on_the_results": {"notes": ["Electrons, whose edge lies at the zone-boundary point k = (0, 0, 0.5): 2.30 mₑ along a, 200 at 18° from the normal to the ac plane and 380 at 17° from the normal to the ab plane, with a harmonic mean of 6.79. Their density-of-states mass, with all bands and valleys, is 9.61 mₑ. At the edge's own wavevector, the next band lies 0.05 eV higher. Among the states within 0.1 eV of the edge, that vertical distance falls to about 0.01 eV."], "on_the_method": {"known_error": "We have no test on bands as narrow as its electrons' and holes', whose masses depend strongly on the functional, and whose real carriers often hop as small polarons."}}, "run_times": {"this_property": ["r²SCAN single point with band energies, 4 runs (27 atoms, 36 k-points): from 13 s (bands at 74 k-points) to 37 s (bands at 320 k-points) on 16 vCPUs (AMD EPYC), summing to 1.8 min.", "BoltzTraP2, band interpolation and Boltzmann transport (27 atoms, 8 bands, 339 irreducible k-points): 4 s on 4 vCPUs (AMD EPYC).", "Together these used 29 vCPU-minutes."]}}